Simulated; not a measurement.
{"series": "The cleavage of hcp crystals on (0 0 0 1), with O between sites, 1 in 4 cells", "what_changes": "the crystal", "about": "These values are gathered from the members' own records, and the series may have further members that aren't given here. A pair of members is compared in the methods that have both. The methods disagree on it if two put it in opposite orders, each by more than any stated margin, and it's otherwise too close to tell if one is within that margin. Signs are counted likewise. A percentage is null where the mean size is within the margin. Agreement between methods doesn't show that they're right.", "quantities": [{"quantity": "the change in the relaxed work of separation, in eV for each guest", "methods_and_checks": [{"for": ["Co"], "about": "The work of separation is the energy to part the crystal at a cut, per unit area, and so is the sum of the two new faces' energies. The rigid one moves the two sides apart with no atom relaxed, and the traction is its slope with the opening. The relaxed work's change for each guest is the guest's energy on the new face less that in the crystal, which is the segregation energy in Rice and Wang's theory of embrittlement. A negative one weakens the crystal. The number of guests is fixed, as in a fast fracture, and every cell is neutral. PBEsol relaxed a member in VASP 6.6.1 (a patched build), and any other functional is a single point on its structures, strained to its own lattice but for HSE06 and r²SCAN+rVV10. Values of this sort haven't been checked against measurements."}, {"for": ["Ru"], "about": "The work of separation is the energy to part the crystal at a cut, per unit area, and so is the sum of the two new faces' energies. The rigid one moves the two sides apart with no atom relaxed, and the traction is its slope with the opening. The relaxed work's change for each guest is the guest's energy on the new face less that in the crystal, which is the segregation energy in Rice and Wang's theory of embrittlement. A negative one weakens the crystal. The number of guests is fixed, as in a fast fracture, and every cell is neutral. r²SCAN relaxed a member in VASP 6.6.1 (a patched build), and any other functional is a single point on its structures, strained to its own lattice but for HSE06 and r²SCAN+rVV10. Values of this sort haven't been checked against measurements."}], "members": [{"member": "Co", "PBEsol": -2.81, "r2SCAN": -2.64, "RPBE": -2.75, "r2SCAN+rVV10": -2.61}, {"member": "Ru", "r2SCAN": -4.06, "PBEsol": -4.21, "RPBE": -4.02, "r2SCAN+rVV10": -4.08}], "agreement": {"margin": 0.03, "all methods": {"on_each_member's_sign": {"agree": 2, "disagree": 0}, "on_each_pair's_order": {"agree": 1, "disagree": 0}}, "r2SCAN against PBEsol": {"on_each_member's_sign": {"agree": 2, "disagree": 0}, "on_each_pair's_order": {"agree": 1, "disagree": 0}, "mean_difference": 0.16, "mean_absolute_difference_as_percent_of_the_mean_size": 4.6, "mean_absolute_difference_in_changes_between_members_as_percent_of_their_mean_size": 1.4}, "RPBE against PBEsol": {"on_each_member's_sign": {"agree": 2, "disagree": 0}, "on_each_pair's_order": {"agree": 1, "disagree": 0}, "mean_difference": 0.125, "mean_absolute_difference_as_percent_of_the_mean_size": 3.6, "mean_absolute_difference_in_changes_between_members_as_percent_of_their_mean_size": 9.3}, "r2SCAN+rVV10 against PBEsol": {"on_each_member's_sign": {"agree": 2, "disagree": 0}, "on_each_pair's_order": {"agree": 1, "disagree": 0}, "mean_difference": 0.165, "mean_absolute_difference_as_percent_of_the_mean_size": 4.7, "mean_absolute_difference_in_changes_between_members_as_percent_of_their_mean_size": 5.0}}}, {"quantity": "the change in the peak of the rigid traction, in per cent", "methods_and_checks": [{"for": ["Co"], "about": "The work of separation is the energy to part the crystal at a cut, per unit area, and so is the sum of the two new faces' energies. The rigid one moves the two sides apart with no atom relaxed, and the traction is its slope with the opening. The relaxed work's change for each guest is the guest's energy on the new face less that in the crystal, which is the segregation energy in Rice and Wang's theory of embrittlement. A negative one weakens the crystal. The number of guests is fixed, as in a fast fracture, and every cell is neutral. PBEsol relaxed a member in VASP 6.6.1 (a patched build), and any other functional is a single point on its structures, strained to its own lattice but for HSE06 and r²SCAN+rVV10. Values of this sort haven't been checked against measurements."}, {"for": ["Ru"], "about": "The work of separation is the energy to part the crystal at a cut, per unit area, and so is the sum of the two new faces' energies. The rigid one moves the two sides apart with no atom relaxed, and the traction is its slope with the opening. The relaxed work's change for each guest is the guest's energy on the new face less that in the crystal, which is the segregation energy in Rice and Wang's theory of embrittlement. A negative one weakens the crystal. The number of guests is fixed, as in a fast fracture, and every cell is neutral. r²SCAN relaxed a member in VASP 6.6.1 (a patched build), and any other functional is a single point on its structures, strained to its own lattice but for HSE06 and r²SCAN+rVV10. Values of this sort haven't been checked against measurements."}], "members": [{"member": "Co", "PBEsol": -26.5, "r2SCAN": -30.9, "RPBE": -32.3, "r2SCAN+rVV10": -28.7}, {"member": "Ru", "r2SCAN": -12.5, "PBEsol": -11.0, "RPBE": -15.2, "r2SCAN+rVV10": -11.5}], "agreement": {"margin": 1.0, "all methods": {"on_each_member's_sign": {"agree": 2, "disagree": 0}, "on_each_pair's_order": {"agree": 1, "disagree": 0}}, "r2SCAN against PBEsol": {"on_each_member's_sign": {"agree": 2, "disagree": 0}, "on_each_pair's_order": {"agree": 1, "disagree": 0}, "mean_difference": -2.95, "mean_absolute_difference_as_percent_of_the_mean_size": 15.7, "mean_absolute_difference_in_changes_between_members_as_percent_of_their_mean_size": 18.7}, "RPBE against PBEsol": {"on_each_member's_sign": {"agree": 2, "disagree": 0}, "on_each_pair's_order": {"agree": 1, "disagree": 0}, "mean_difference": -5.0, "mean_absolute_difference_as_percent_of_the_mean_size": 26.7, "mean_absolute_difference_in_changes_between_members_as_percent_of_their_mean_size": 10.3}, "r2SCAN+rVV10 against PBEsol": {"on_each_member's_sign": {"agree": 2, "disagree": 0}, "on_each_pair's_order": {"agree": 1, "disagree": 0}, "mean_difference": -1.35, "mean_absolute_difference_as_percent_of_the_mean_size": 7.2, "mean_absolute_difference_in_changes_between_members_as_percent_of_their_mean_size": 11.0}}}]}